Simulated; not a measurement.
{"step": "H2* + Br* → HBr* + H*", "face": "Mo₅Si₃(110)", "method": "r²SCAN+rVV10 single points in two plane-wave PAW programs, our DFT code and VASP 6.6.1 (at 600 eV, mostly on its GW or hard potentials, with real-space projectors and from a rough start in RPBE), on a saddle and the minima on its two sides, as rev-vdW-DF2 made them from a learned potential's path. They share the slab of 54 atoms, the k-mesh and the smearing. Both values are without spin, so that they can be compared. rev-vdW-DF2 found no moment at the saddle, though r²SCAN may have a lower, magnetic state. The minima needn't be the lowest states of the reactants and products, and a star marks what is adsorbed. This tests the programs, and says nothing of the functional's own error.", "bonded": {"before": "H to 1 Mo (×2); Br to 1 Mo and 1 Si", "top": "H to 1 Mo", "after": "H to 2 Mo"}, "top_above_the_minimum_before_it_eV": {"our DFT code": 0.808, "VASP": 0.797, "difference": "0.011 eV, 1.4% of their mean size"}, "top_above_the_minimum_after_it_eV": {"our DFT code": 0.468, "VASP": 0.463, "difference": "0.005 eV, 1.1% of their mean size"}, "run_times": ["r²SCAN+rVV10 single point on a slab in our DFT code, with a search for lower electronic states, 3 runs (57 atoms): 105 to 159 s each on 16 vCPUs (AMD EPYC, Intel Xeon)."]}